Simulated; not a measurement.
{"series": "Core-level shifts of the host's atoms around a guest on a site of Si next to Bi on a site of Si in silicon", "what_changes": "the guest and the charge, and with them at times the shape or the kind of site", "about": "These values are gathered from the members' own records, and the series may have further members that aren't given here. A pair of members is compared in the methods that have both. The methods disagree on it if two put it in opposite orders, each by more than any stated margin, and it's otherwise too close to tell if one is within that margin. Signs are counted likewise. A percentage is null where the mean size is within the margin. Agreement between methods doesn't show that they're right.", "quantities": [{"quantity": "the Si 2p shift of the defect's own Si, or else of the one whose bonds it changes most, or if our count of bonds finds none, of the one within 5.5 Å that has the largest initial-state shift, against its own site in the perfect crystal (or, if it's on none, the mean of the sites), in eV", "methods_and_checks": ["Each is a ΔSCF shift in VASP, with a whole core hole, on r²SCAN's structure in a cell of 216 sites, and is positive for a higher binding energy. A small v is a vacancy. This method missed its lab check: r²SCAN's shifts of hosts' atoms were a mean 56% off those measured for the same bonds at surfaces, at interfaces and in films, mostly too large at charged defects and too small at neutral ones, and its shifts of guests were 89% off. That of Si–H in silicon had the wrong sign, and no metal's line was checked. In our tests on a few gas molecules, the frozen core of this PAW file for Si made Si 2p shifts about 10% larger than all-electron ΔSCF's in PySCF with bonds to F or Cl, and about 20% with bonds to O. With one k-point, atoms that should be alike beside a deep defect in silicon can differ in their places and shifts, and the most shifted of them is the one given. "], "members": [{"member": "Al_Si–Bi_Si(0)", "note": "The Si is on or near a site of its own, 2.4 Å from the nearest part of the defect, and has 3 Si at 2.34 Å and 1 Al at 2.39 Å.", "r²SCAN": -0.52, "HSE06": -0.53, "PBEsol": -0.47}, {"member": "B_Si–Bi_Si(0)", "note": "The Si is on or near a site of its own, 2.6 Å from the nearest part of the defect, and has 3 Si at 2.34 Å and 1 Bi at 2.64 Å.", "r²SCAN": 0.14, "HSE06": 0.16, "PBEsol": 0.13}, {"member": "Bi_Si–Bi_Si(0)", "note": "The Si is on or near a site of its own, 2.6 Å from the nearest part of the defect, and has 3 Si at 2.32 to 2.36 Å and 1 Bi at 2.60 Å.", "r²SCAN": -0.1, "HSE06": -0.1, "PBEsol": -0.04}], "agreement": {"margin": 0.1, "all methods": {"on_each_member's_sign": {"agree": 2, "disagree": 0, "too_close_to_tell": 1}, "on_each_pair's_order": {"agree": 3, "disagree": 0}}, "HSE06 against r²SCAN": {"on_each_member's_sign": {"agree": 2, "disagree": 0, "too_close_to_tell": 1}, "on_each_pair's_order": {"agree": 3, "disagree": 0}, "mean_difference": 0.00333, "mean_absolute_difference_as_percent_of_the_mean_size": 3.9, "mean_absolute_difference_in_changes_between_members_as_percent_of_their_mean_size": 4.5}, "PBEsol against r²SCAN": {"on_each_member's_sign": {"agree": 2, "disagree": 0, "too_close_to_tell": 1}, "on_each_pair's_order": {"agree": 3, "disagree": 0}, "mean_difference": 0.0333, "mean_absolute_difference_as_percent_of_the_mean_size": 15.8, "mean_absolute_difference_in_changes_between_members_as_percent_of_their_mean_size": 10.6}}}]}